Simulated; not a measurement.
{"series": "Adsorption of Si2H6 on the Cl-ended (100) faces of Si and Ge", "what_changes": "the share of Ge", "about": "These values are gathered from the members' own records, and the series may have further members that aren't given here. A pair of members is compared in the methods that have both. The methods disagree on it if two put it in opposite orders, each by more than any stated margin, and it's otherwise too close to tell if one is within that margin. Signs are counted likewise. A percentage is null where the mean size is within the margin. Agreement between methods doesn't show that they're right.", "quantities": [{"quantity": "adsorption energy, in eV", "methods_and_checks": ["Plane-wave PAW DFT, with one adsorbate in a periodic slab's cell. A learned potential proposed the poses, r²SCAN+rVV10 relaxed the best, and the other functionals took its lowest structure, which they relaxed again on metals and left as it was elsewhere, so another form may be lower in them. Each value is for the lowest structure found in which the adsorbate stays whole, counted from the clean slab and the free adsorbate, and is negative for binding. A member that reacted in every start, or in effect in its lowest structure, is missing. Reactions weren't searched for and no barrier was calculated, so a member with no remark on a lower product may be only metastable too. Members can also differ in their cell, as each one's coverage shows, and unlike surfaces in their slab's thickness and in how fully they're ended."], "members": [{"member": "Si(100)-(2×1), with one Cl on each dimer atom", "note": "0.8 per nm²; no bond to the surface; the search also met a lower product of a reaction, at -0.49 eV in r²SCAN+rVV10; its class is unchecked against measurements", "r²SCAN+rVV10": -0.23, "rev-vdW-DF2": -0.22, "RPBE-D3": -0.22, "HSE06-D3": -0.3, "ωB97M-V": -0.27}, {"member": "Si₀.₅Ge₀.₅(100)-(2×1), with one Cl on each dimer atom", "note": "0.8 per nm²; no bond to the surface; the search also met a lower product of a reaction, at -0.91 eV in r²SCAN+rVV10; its class is unchecked against measurements", "r²SCAN+rVV10": -0.23, "rev-vdW-DF2": -0.22, "RPBE-D3": -0.22, "HSE06-D3": -0.31, "ωB97M-V": -0.28}, {"member": "Ge(100)-(2×1), with one Cl on each dimer atom", "note": "0.8 per nm²; no bond to the surface; the search also met a lower product of a reaction, at -0.99 eV in r²SCAN+rVV10; its class is unchecked against measurements", "r²SCAN+rVV10": -0.23, "rev-vdW-DF2": -0.21, "RPBE-D3": -0.21, "HSE06-D3": -0.3, "ωB97M-V": -0.27}], "agreement": {"margin": 0.05, "all methods": {"on_each_member's_sign": {"agree": 3, "disagree": 0}, "on_each_pair's_order": {"agree": 0, "disagree": 0, "too_close_to_tell": 3}}, "rev-vdW-DF2 against r²SCAN+rVV10": {"on_each_member's_sign": {"agree": 3, "disagree": 0}, "on_each_pair's_order": {"agree": 0, "disagree": 0, "too_close_to_tell": 3}, "mean_difference": 0.0133, "mean_absolute_difference_as_percent_of_the_mean_size": 5.8, "mean_absolute_difference_in_changes_between_members_as_percent_of_their_mean_size": null}, "RPBE-D3 against r²SCAN+rVV10": {"on_each_member's_sign": {"agree": 3, "disagree": 0}, "on_each_pair's_order": {"agree": 0, "disagree": 0, "too_close_to_tell": 3}, "mean_difference": 0.0133, "mean_absolute_difference_as_percent_of_the_mean_size": 5.8, "mean_absolute_difference_in_changes_between_members_as_percent_of_their_mean_size": null}, "HSE06-D3 against r²SCAN+rVV10": {"on_each_member's_sign": {"agree": 3, "disagree": 0}, "on_each_pair's_order": {"agree": 0, "disagree": 0, "too_close_to_tell": 3}, "mean_difference": -0.0733, "mean_absolute_difference_as_percent_of_the_mean_size": 31.9, "mean_absolute_difference_in_changes_between_members_as_percent_of_their_mean_size": null}, "ωB97M-V against r²SCAN+rVV10": {"on_each_member's_sign": {"agree": 3, "disagree": 0}, "on_each_pair's_order": {"agree": 0, "disagree": 0, "too_close_to_tell": 3}, "mean_difference": -0.0433, "mean_absolute_difference_as_percent_of_the_mean_size": 18.8, "mean_absolute_difference_in_changes_between_members_as_percent_of_their_mean_size": null}}}]}